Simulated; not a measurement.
{"material": "LaRh3Si2", "structure_type": "space group P6/mmm", "space_group": "P6/mmm (191)", "method": "Plane-wave PAW DFT, on a perfect, fully ordered crystal. r²SCAN, PBEsol and RPBE each relaxed it at 0 K within its space group, and searched its primitive cell for a lower electronic or magnetic state. Each keeps its own lattice. The main method is r²SCAN, whose lattice and moments any further method takes, with no such search. Spin–orbit coupling is left out unless it's named. The values are thermal means at 295 K over the interpolated bands' Fermi surface, of both spins. ρλ is the resistivity times the mean free path if every state has the same path, and at equal specularity and reflection a lower one usually means that walls and grain boundaries cost less. Its mean is that of the mean conductivity. The ballistic conductance is per area of the named plane. Sheets are counted in the double-zone scheme where the space group sticks bands together. A separate HSE06 run did search for a lower state, and the doubts give its result. These values have no lab check of their own.", "conventional_cell_by_method": {"r²SCAN": {"a_A": 5.6231, "c_A": 3.6374}, "PBEsol": {"a_A": 5.5689, "c_A": 3.639}, "RPBE": {"a_A": 5.6772, "c_A": 3.6887}}, "primitive_cell_in_r²SCAN": {"vectors_A": [[5.6231, 0.0, 0.0], [-2.8116, 4.8698, 0.0], [0.0, 0.0, 3.6374]], "fractional_sites": [["La", 0.0, 0.0, 0.0], ["Rh", 0.5, 0.0, 0.5], ["Rh", 0.0, 0.5, 0.5], ["Rh", 0.5, 0.5, 0.5], ["Si", 0.3333, 0.6667, 0.0], ["Si", 0.6667, 0.3333, 0.0]]}, "doubts": ["Some of these results are doubtful; see the notes after them."], "by_method": {"r²SCAN": {"rho_lambda_1e-16_ohm_m2": {"along a": 41.4, "along c": 8.29, "mean": 17.8}, "ballistic_conductance_1e15_S_m2": {"(0001)": 0.673, "(10-10)": 0.238, "(11-20)": 0.239, "(10-11)": 0.57, "mean over all planes": 0.422}, "area_of_both_spins_per_A2": 17.2, "mean_speed_1e5_m_s": 8.28, "states_per_eV_and_atom": 0.231}, "PBEsol": {"rho_lambda_1e-16_ohm_m2": {"along a": 39.8, "along c": 7.67, "mean": 16.6}, "ballistic_conductance_1e15_S_m2": {"(0001)": 0.723, "(10-10)": 0.248, "(11-20)": 0.249, "(10-11)": 0.612, "mean over all planes": 0.452}, "area_of_both_spins_per_A2": 18.4, "mean_speed_1e5_m_s": 7.82, "states_per_eV_and_atom": 0.258}, "RPBE": {"rho_lambda_1e-16_ohm_m2": {"along a": 42.4, "along c": 8.29, "mean": 17.9}, "ballistic_conductance_1e15_S_m2": {"(0001)": 0.672, "(10-10)": 0.233, "(11-20)": 0.235, "(10-11)": 0.568, "mean over all planes": 0.42}, "area_of_both_spins_per_A2": 17.1, "mean_speed_1e5_m_s": 7.65, "states_per_eV_and_atom": 0.258}, "r²SCAN with spin–orbit coupling": {"rho_lambda_1e-16_ohm_m2": {"along a": 41.4, "along c": 8.29, "mean": 17.8}, "ballistic_conductance_1e15_S_m2": {"(0001)": 0.673, "(10-10)": 0.238, "(11-20)": 0.239, "(10-11)": 0.57, "mean over all planes": 0.422}, "area_of_both_spins_per_A2": 17.2, "mean_speed_1e5_m_s": 8.21, "states_per_eV_and_atom": 0.232}, "LAK": {"rho_lambda_1e-16_ohm_m2": {"along a": 41.8, "along c": 8.47, "mean": 18.1}, "ballistic_conductance_1e15_S_m2": {"(0001)": 0.66, "(10-10)": 0.236, "(11-20)": 0.236, "(10-11)": 0.559, "mean over all planes": 0.415}, "area_of_both_spins_per_A2": 16.9, "mean_speed_1e5_m_s": 8.35, "states_per_eV_and_atom": 0.225}, "TASK": {"rho_lambda_1e-16_ohm_m2": {"along a": 41.8, "along c": 8.36, "mean": 17.9}, "ballistic_conductance_1e15_S_m2": {"(0001)": 0.667, "(10-10)": 0.236, "(11-20)": 0.237, "(10-11)": 0.565, "mean over all planes": 0.419}, "area_of_both_spins_per_A2": 17.1, "mean_speed_1e5_m_s": 8.79, "states_per_eV_and_atom": 0.217}, "HSE06": {"rho_lambda_1e-16_ohm_m2": {"along a": 45.9, "along c": 8.75, "mean": 19.0}, "ballistic_conductance_1e15_S_m2": {"(0001)": 0.636, "(10-10)": 0.22, "(11-20)": 0.22, "(10-11)": 0.536, "mean over all planes": 0.395}, "area_of_both_spins_per_A2": 16.1, "mean_speed_1e5_m_s": 9.83, "states_per_eV_and_atom": 0.178}}, "mean_rho_lambda": {"range_across_methods_as_percent_of_their_mean": 13.0, "over_copper's_in_the_same_functional": {"r²SCAN": 2.7, "PBEsol": 2.54, "RPBE": 2.58, "r²SCAN with spin–orbit coupling": 2.7, "LAK": 2.74, "TASK": 2.73, "HSE06": 2.89}}, "sheets_in_r²SCAN_at_0_K_with_at_least_1_percent_of_the_area": [{"copies": 1, "form": "open", "percent_of_the_area": 39.0, "mean_speed_1e5_m_s": 8.58}, {"copies": 2, "form": "open", "percent_of_the_area": 37.0, "mean_speed_1e5_m_s": 9.28}, {"copies": 1, "form": "closed, around electrons", "percent_of_the_area": 17.0, "mean_speed_1e5_m_s": 6.56}, {"copies": 6, "form": "closed, around holes", "percent_of_the_area": 6.9, "mean_speed_1e5_m_s": 4.26}], "percent_of_the_projected_states_within_0.1_eV_of_the_Fermi_level_in_r²SCAN": {"La s": 1, "La p": 1, "La d": 15, "La f": 3, "Rh s": 3, "Rh p": 5, "Rh d": 41, "Si s": 4, "Si p": 26, "Si d": 1}, "notes_on_the_results": {"doubts": ["Its lattice has imaginary harmonic phonons at 295 K in r²SCAN, PBEsol, RPBE and r²SCAN with spin–orbit coupling, of up to 15i meV. Whether the real crystal keeps this structure wasn't calculated.", "In HSE06 the program warned of a possible lower state, with a gap or unpaired spins, though true metals can get that warning too. A search of the primitive cell found none."]}, "run_times": ["r²SCAN relaxation of the crystal, with a search for lower electronic states, in the DFT code (6 atoms): 98 s on 32 vCPUs (Intel Xeon).", "PBEsol relaxation of the crystal, with a search for lower electronic states, in the DFT code (6 atoms): 54 s on 32 vCPUs (Intel Xeon).", "RPBE relaxation of the crystal, with a search for lower electronic states, in the DFT code (6 atoms): 52 s on 32 vCPUs (AMD EPYC 9755).", "r²SCAN Fermi surface, in the DFT code (6 atoms): 9 s on 16 vCPUs (AMD EPYC 9R45).", "PBEsol Fermi surface, in the DFT code (6 atoms): 10 s on 16 vCPUs (AMD EPYC 9755).", "RPBE Fermi surface, in the DFT code (6 atoms): 13 s on 16 vCPUs (AMD EPYC 9755).", "r²SCAN with spin–orbit coupling Fermi surface, in the DFT code (6 atoms): 61 s on 16 vCPUs (AMD EPYC 9755).", "LAK Fermi surface, in the DFT code (6 atoms): 10 s on 16 vCPUs (AMD EPYC 9R45).", "TASK Fermi surface, in the DFT code (6 atoms): 22 s on 16 vCPUs (AMD EPYC 9755).", "HSE06 Fermi surface, in the DFT code (6 atoms): 94 s on 16 vCPUs (AMD EPYC 9755).", "HSE06 Fermi surface after a search for lower electronic states, in the DFT code (6 atoms): 302 s on 16 vCPUs (AMD EPYC 9755)."]}